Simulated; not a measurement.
{"series": "Single impacts of F on Si(100)-(2×1), with one Cl on each dimer atom, along the normal, aimed at point 1 of an evenly scattered sequence", "what_changes": "the impact's energy", "about": "These values are gathered from the members' own records, and the series may have further members that aren't given here. A pair of members is compared in the methods that have both. The methods disagree on it if two put it in opposite orders, each by more than any stated margin, and it's otherwise too close to tell if one is within that margin. Signs are counted likewise. A percentage is null where the mean size is within the margin. Agreement between methods doesn't show that they're right.", "quantities": [{"quantity": "the share of its energy that the projectile takes away, in %", "methods_and_checks": ["Each value is from one trajectory of a neutral atom into a slab at rest, by Born–Oppenheimer dynamics in VASP in the functional that is named. It hasn't been checked against measurements. The periodic cells are small, which can change what leaves and the damage. Such cells were tested against much larger ones with Ar, on a learned potential. Where either cell lost an atom off its top, both lost as many in about 70%. The counts of broken bonds differed by 28% of their mean. Bonds are judged by distance."], "members": [{"member": "5 eV", "note": "In r²SCAN: The F stays, and once relaxed lies 1.4 Å beneath the host's top, bonded to 2 Si (1.77 to 1.80 Å). Nothing leaves within 296 fs. Once relaxed, atoms of the slab that have moved by over 1 Å: none. The furthest move is 0.60 Å. Bonds between its remaining atoms that are broken: 1 Si–Si. New ones: none. Its own record lists a doubt.", "r²SCAN": 0.0}, {"member": "25 eV", "note": "In r²SCAN: The F hasn't left by the end, when it's 1.1 Å beneath the host's top, with 0.0 eV of kinetic energy. Nothing leaves within 552 fs. The impact reaches the slab's back, so the slab wasn't relaxed. Its own record lists a doubt.", "r²SCAN": 0.0}]}, {"quantity": "the projectile's greatest depth beneath the host's highest atom, in Å", "methods_and_checks": ["Each value is from one trajectory of a neutral atom into a slab at rest, by Born–Oppenheimer dynamics in VASP in the functional that is named. It hasn't been checked against measurements."], "members": [{"member": "5 eV", "note": "Its own record lists a doubt.", "r²SCAN": 1.24}, {"member": "25 eV", "note": "Its own record lists a doubt.", "r²SCAN": 1.52}]}, {"quantity": "the greatest kinetic energy of any of the slab's atoms, in eV", "methods_and_checks": ["Each value is from one trajectory of a neutral atom into a slab at rest, by Born–Oppenheimer dynamics in VASP in the functional that is named. It hasn't been checked against measurements."], "members": [{"member": "5 eV", "note": "Its own record lists a doubt.", "r²SCAN": 4.6}, {"member": "25 eV", "note": "Its own record lists a doubt.", "r²SCAN": 22.56}]}, {"quantity": "the potential energy at the step with the greatest force on the projectile, in eV", "methods_and_checks": ["Single points in VASP on structures from one r²SCAN trajectory for each member, counted from the slab at rest and the projectile far away. All the methods share those structures, and what an impact leaves is partly chance, so their agreement doesn't make a jump between members a trend. No such energy has been checked against a measurement."], "members": [{"member": "5 eV", "note": "Its own record lists a doubt.", "r²SCAN": 2.21, "r²SCAN+rVV10": 2.12, "PBEsol": 1.46, "RPBE": 2.63}, {"member": "25 eV", "note": "Its own record lists a doubt.", "r²SCAN": 14.24, "r²SCAN+rVV10": 14.16, "PBEsol": 13.64, "RPBE": 15.04}], "agreement": {"margin": 0.2, "all methods": {"on_each_member's_sign": {"agree": 2, "disagree": 0}, "on_each_pair's_order": {"agree": 1, "disagree": 0}}, "r²SCAN+rVV10 against r²SCAN": {"on_each_member's_sign": {"agree": 2, "disagree": 0}, "on_each_pair's_order": {"agree": 1, "disagree": 0}, "mean_difference": -0.085, "mean_absolute_difference_as_percent_of_the_mean_size": 1.0, "mean_absolute_difference_in_changes_between_members_as_percent_of_their_mean_size": 0.1}, "PBEsol against r²SCAN": {"on_each_member's_sign": {"agree": 2, "disagree": 0}, "on_each_pair's_order": {"agree": 1, "disagree": 0}, "mean_difference": -0.675, "mean_absolute_difference_as_percent_of_the_mean_size": 8.2, "mean_absolute_difference_in_changes_between_members_as_percent_of_their_mean_size": 1.2}, "RPBE against r²SCAN": {"on_each_member's_sign": {"agree": 2, "disagree": 0}, "on_each_pair's_order": {"agree": 1, "disagree": 0}, "mean_difference": 0.61, "mean_absolute_difference_as_percent_of_the_mean_size": 7.4, "mean_absolute_difference_in_changes_between_members_as_percent_of_their_mean_size": 3.2}}}]}